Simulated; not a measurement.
{"series": "Cu clusters on β-Si₃N₄(0001) with 6.0 Si–H and 6.0 NH per nm²", "what_changes": "the number of atoms", "about": "These values are gathered from the members' own records, and the series may have further members that aren't given here. A pair of members is compared in the methods that have both. The methods disagree on it if two put it in opposite orders, each by more than any stated margin, and it's otherwise too close to tell if one is within that margin. Signs are counted likewise. A percentage is null where the mean size is within the margin. Agreement between methods doesn't show that they're right.", "quantities": [{"quantity": "binding of the last atom, against a lone adatom, in eV", "methods_and_checks": ["Slab DFT in our DFT code, on the lowest flat and heaped clusters that a search with learned potentials and DFT found. Each semilocal method relaxed those, and any hybrid's or VASP's values are single points. A positive binding is a gain. One that breaks or much stretches a bond of the slab counts as reacted, and is used only where no other was found, or where most clusters react. A cluster is heaped if an atom sits on top of others, or stands over 1.2 Å above one and clearly further from the slab, so an upright one counts. Any other is called flat, and can be tilted, puckered or even three-dimensional. Either may be a saddle. This method missed our own marks against measurements. In r²SCAN+rVV10, dimers' binding on metals had a median error of 47% (0.09 eV; always guessing the measured median gives 34%), too strong in 6 of 14, with the right sign in 10 of 11 changes over 0.1 eV. Lone atoms' binding, nearly all on metals, had a median error of 26% (0.53 eV; always guessing the measured median gives 15%), too strong in 21 of 26, with the right sign in 48 of 62 changes over 0.1 eV. Whether the flat cluster of six is the lower gave the observed wetting in 50 of 59 pairs, and wrongly said 'wets' in 9 and 'does not wet' in 0, while guessing that metals alone are wetted gets 50. No nitride, silica or passivated face was among these. The search can miss a form's lowest cluster, and the slab, its mesh or a sheet's cell can be too small. A search of twice the effort from another seed, on 25 random pairs whose surface mostly stays intact, ended over 0.1 eV lower for 8 of 129 structures and as much higher for 1 (by at most 1.2 eV, or 11% of that one's binding against free atoms). It found 6 forms that the first hadn't, and missed 3. With a denser mesh (and a metal one layer thicker) or a wider sheet, the binding per atom of 12 clusters of four against free atoms moved by at most 0.09 eV (2%). Heaped less flat moved by at most 0.11 eV (10% of its mean size), but for one case whose new search missed the lowest heap, by 2.0 eV."], "members": [{"member": "2 atoms", "r²SCAN+rVV10": 2.07, "PBEsol": 2.16, "rev-vdW-DF2": 2.29, "HSE06+D3(BJ)": 2.16}, {"member": "3 atoms", "note": "A reacted structure lies 0.5 eV lower in r²SCAN+rVV10. Its own record lists doubts.", "r²SCAN+rVV10": 1.08, "PBEsol": 0.99, "rev-vdW-DF2": 1.05}, {"member": "4 atoms", "note": "Its flat form's atoms differ in height by 1.2 Å, so that form isn't a level layer. A reacted structure lies 0.4 eV lower in r²SCAN+rVV10. Its own record lists doubts.", "r²SCAN+rVV10": 1.94, "PBEsol": 2.07, "rev-vdW-DF2": 1.87}, {"member": "5 atoms", "note": "Its flat form's atoms differ in height by 1.1 Å, so that form isn't a level layer. Its own record lists doubts.", "r²SCAN+rVV10": 1.77, "PBEsol": 1.59, "rev-vdW-DF2": 1.69}, {"member": "6 atoms", "note": "Its flat form's atoms differ in height by 1.0 Å, so that form isn't a level layer. A reacted structure lies 0.4 eV lower in r²SCAN+rVV10. Its own record lists doubts.", "r²SCAN+rVV10": 2.62, "PBEsol": 2.68, "rev-vdW-DF2": 2.38}], "agreement": {"margin": 0.05, "all methods": {"on_each_member's_sign": {"agree": 5, "disagree": 0}, "on_each_pair's_order": {"agree": 10, "disagree": 0}}, "PBEsol against r²SCAN+rVV10": {"on_each_member's_sign": {"agree": 5, "disagree": 0}, "on_each_pair's_order": {"agree": 10, "disagree": 0}, "mean_difference": 0.002, "mean_absolute_difference_as_percent_of_the_mean_size": 5.8, "mean_absolute_difference_in_changes_between_members_as_percent_of_their_mean_size": 23.7}, "rev-vdW-DF2 against r²SCAN+rVV10": {"on_each_member's_sign": {"agree": 5, "disagree": 0}, "on_each_pair's_order": {"agree": 10, "disagree": 0}, "mean_difference": -0.04, "mean_absolute_difference_as_percent_of_the_mean_size": 6.8, "mean_absolute_difference_in_changes_between_members_as_percent_of_their_mean_size": 28.7}}}, {"quantity": "energy per atom over the bulk metal, in eV", "methods_and_checks": ["Slab DFT in our DFT code, on the lowest flat and heaped clusters that a search with learned potentials and DFT found. Each semilocal method relaxed those, and any hybrid's or VASP's values are single points. A positive binding is a gain. One that breaks or much stretches a bond of the slab counts as reacted, and is used only where no other was found, or where most clusters react. A cluster is heaped if an atom sits on top of others, or stands over 1.2 Å above one and clearly further from the slab, so an upright one counts. Any other is called flat, and can be tilted, puckered or even three-dimensional. Either may be a saddle. This method missed our own marks against measurements. In r²SCAN+rVV10, dimers' binding on metals had a median error of 47% (0.09 eV; always guessing the measured median gives 34%), too strong in 6 of 14, with the right sign in 10 of 11 changes over 0.1 eV. Lone atoms' binding, nearly all on metals, had a median error of 26% (0.53 eV; always guessing the measured median gives 15%), too strong in 21 of 26, with the right sign in 48 of 62 changes over 0.1 eV. Whether the flat cluster of six is the lower gave the observed wetting in 50 of 59 pairs, and wrongly said 'wets' in 9 and 'does not wet' in 0, while guessing that metals alone are wetted gets 50. No nitride, silica or passivated face was among these. The search can miss a form's lowest cluster, and the slab, its mesh or a sheet's cell can be too small. A search of twice the effort from another seed, on 25 random pairs whose surface mostly stays intact, ended over 0.1 eV lower for 8 of 129 structures and as much higher for 1 (by at most 1.2 eV, or 11% of that one's binding against free atoms). It found 6 forms that the first hadn't, and missed 3. With a denser mesh (and a metal one layer thicker) or a wider sheet, the binding per atom of 12 clusters of four against free atoms moved by at most 0.09 eV (2%). Heaped less flat moved by at most 0.11 eV (10% of its mean size), but for one case whose new search missed the lowest heap, by 2.0 eV."], "members": [{"member": "2 atoms", "r²SCAN+rVV10": 2.21, "PBEsol": 2.05, "rev-vdW-DF2": 1.86}, {"member": "3 atoms", "note": "A reacted structure lies 0.5 eV lower in r²SCAN+rVV10. Its own record lists doubts.", "r²SCAN+rVV10": 2.19, "PBEsol": 2.08, "rev-vdW-DF2": 1.89}, {"member": "4 atoms", "note": "Its flat form's atoms differ in height by 1.2 Å, so that form isn't a level layer. A reacted structure lies 0.4 eV lower in r²SCAN+rVV10. Its own record lists doubts.", "r²SCAN+rVV10": 1.97, "PBEsol": 1.83, "rev-vdW-DF2": 1.7}, {"member": "5 atoms", "note": "Its flat form's atoms differ in height by 1.1 Å, so that form isn't a level layer. Its own record lists doubts.", "r²SCAN+rVV10": 1.87, "PBEsol": 1.77, "rev-vdW-DF2": 1.63}, {"member": "6 atoms", "note": "Its flat form's atoms differ in height by 1.0 Å, so that form isn't a level layer. A reacted structure lies 0.4 eV lower in r²SCAN+rVV10. Its own record lists doubts.", "r²SCAN+rVV10": 1.67, "PBEsol": 1.55, "rev-vdW-DF2": 1.46}], "agreement": {"margin": 0.04, "all methods": {"on_each_member's_sign": {"agree": 5, "disagree": 0}, "on_each_pair's_order": {"agree": 9, "disagree": 0, "too_close_to_tell": 1}}, "PBEsol against r²SCAN+rVV10": {"on_each_member's_sign": {"agree": 5, "disagree": 0}, "on_each_pair's_order": {"agree": 9, "disagree": 0, "too_close_to_tell": 1}, "mean_difference": -0.126, "mean_absolute_difference_as_percent_of_the_mean_size": 6.4, "mean_absolute_difference_in_changes_between_members_as_percent_of_their_mean_size": 10.7}, "rev-vdW-DF2 against r²SCAN+rVV10": {"on_each_member's_sign": {"agree": 5, "disagree": 0}, "on_each_pair's_order": {"agree": 9, "disagree": 0, "too_close_to_tell": 1}, "mean_difference": -0.274, "mean_absolute_difference_as_percent_of_the_mean_size": 13.8, "mean_absolute_difference_in_changes_between_members_as_percent_of_their_mean_size": 24.3}}}, {"quantity": "heaped less flat, for the whole cluster (positive if flat is lower), in eV", "methods_and_checks": ["Slab DFT in our DFT code, on the lowest flat and heaped clusters that a search with learned potentials and DFT found. Each semilocal method relaxed those, and any hybrid's or VASP's values are single points. A positive binding is a gain. One that breaks or much stretches a bond of the slab counts as reacted, and is used only where no other was found, or where most clusters react. A cluster is heaped if an atom sits on top of others, or stands over 1.2 Å above one and clearly further from the slab, so an upright one counts. Any other is called flat, and can be tilted, puckered or even three-dimensional. Either may be a saddle. This method missed our own marks against measurements. In r²SCAN+rVV10, dimers' binding on metals had a median error of 47% (0.09 eV; always guessing the measured median gives 34%), too strong in 6 of 14, with the right sign in 10 of 11 changes over 0.1 eV. Lone atoms' binding, nearly all on metals, had a median error of 26% (0.53 eV; always guessing the measured median gives 15%), too strong in 21 of 26, with the right sign in 48 of 62 changes over 0.1 eV. Whether the flat cluster of six is the lower gave the observed wetting in 50 of 59 pairs, and wrongly said 'wets' in 9 and 'does not wet' in 0, while guessing that metals alone are wetted gets 50. No nitride, silica or passivated face was among these. The search can miss a form's lowest cluster, and the slab, its mesh or a sheet's cell can be too small. A search of twice the effort from another seed, on 25 random pairs whose surface mostly stays intact, ended over 0.1 eV lower for 8 of 129 structures and as much higher for 1 (by at most 1.2 eV, or 11% of that one's binding against free atoms). It found 6 forms that the first hadn't, and missed 3. With a denser mesh (and a metal one layer thicker) or a wider sheet, the binding per atom of 12 clusters of four against free atoms moved by at most 0.09 eV (2%). Heaped less flat moved by at most 0.11 eV (10% of its mean size), but for one case whose new search missed the lowest heap, by 2.0 eV."], "members": [{"member": "3 atoms", "note": "A reacted structure lies 0.5 eV lower in r²SCAN+rVV10. Its own record lists doubts.", "r²SCAN+rVV10": -0.23, "PBEsol": -0.23, "rev-vdW-DF2": -0.28}, {"member": "4 atoms", "note": "Its flat form's atoms differ in height by 1.2 Å, so that form isn't a level layer. A reacted structure lies 0.4 eV lower in r²SCAN+rVV10. Its own record lists doubts.", "r²SCAN+rVV10": -0.06, "PBEsol": -0.2, "rev-vdW-DF2": 0.02, "HSE06+D3(BJ)": -0.02}, {"member": "5 atoms", "note": "Its flat form's atoms differ in height by 1.1 Å, so that form isn't a level layer. Its own record lists doubts.", "r²SCAN+rVV10": -0.65, "PBEsol": -0.71}, {"member": "6 atoms", "note": "Its flat form's atoms differ in height by 1.0 Å, so that form isn't a level layer. A reacted structure lies 0.4 eV lower in r²SCAN+rVV10. Its own record lists doubts.", "r²SCAN+rVV10": -0.77, "PBEsol": -0.91, "rev-vdW-DF2": -0.47, "HSE06+D3(BJ)": -0.52}], "agreement": {"margin": 0.05, "all methods": {"on_each_member's_sign": {"agree": 3, "disagree": 0, "too_close_to_tell": 1}, "on_each_pair's_order": {"agree": 5, "disagree": 0, "too_close_to_tell": 1}}, "PBEsol against r²SCAN+rVV10": {"on_each_member's_sign": {"agree": 4, "disagree": 0}, "on_each_pair's_order": {"agree": 5, "disagree": 0, "too_close_to_tell": 1}, "mean_difference": -0.085, "mean_absolute_difference_as_percent_of_the_mean_size": 19.9, "mean_absolute_difference_in_changes_between_members_as_percent_of_their_mean_size": 19.6}, "rev-vdW-DF2 against r²SCAN+rVV10": {"on_each_member's_sign": {"agree": 2, "disagree": 0, "too_close_to_tell": 1}, "on_each_pair's_order": {"agree": 3, "disagree": 0}, "mean_difference": 0.11, "mean_absolute_difference_as_percent_of_the_mean_size": 40.6, "mean_absolute_difference_in_changes_between_members_as_percent_of_their_mean_size": 49.3}, "HSE06+D3(BJ) against r²SCAN+rVV10": {"on_each_member's_sign": {"agree": 1, "disagree": 0, "too_close_to_tell": 1}, "on_each_pair's_order": {"agree": 1, "disagree": 0}, "mean_difference": 0.145, "mean_absolute_difference_as_percent_of_the_mean_size": 34.9, "mean_absolute_difference_in_changes_between_members_as_percent_of_their_mean_size": 29.6}}}]}